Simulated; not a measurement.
{"series": "Adsorption of the radicals CH3, NH2, OH and F on hydroxylated MgO(111), with 13.1 bridging OH per nm²", "what_changes": "the element", "about": "These values are gathered from the members' own records, and the series may have further members that aren't given here. A pair of members is compared in the methods that have both. The methods disagree on it if two put it in opposite orders, each by more than any stated margin, and it's otherwise too close to tell if one is within that margin. Signs are counted likewise. A percentage is null where the mean size is within the margin. Agreement between methods doesn't show that they're right.", "quantities": [{"quantity": "adsorption energy, in eV", "methods_and_checks": ["Plane-wave PAW DFT, with one adsorbate in a periodic slab's cell. A learned potential proposed the poses, r²SCAN+rVV10 relaxed the best, and the other functionals took its lowest structure, which they relaxed again on metals and left as it was elsewhere, so another form may be lower in them. Each value is for the lowest structure found in which the adsorbate stays whole, counted from the clean slab and the free adsorbate, and is negative for binding. A member that reacted in every start, or in effect in its lowest structure, is missing. Reactions weren't searched for and no barrier was calculated, so a member with no remark on a lower product may be only metastable too. Members can also differ in their cell, as each one's coverage shows, and unlike surfaces in their slab's thickness and in how fully they're ended."], "members": [{"member": "NH2", "note": "1.1 per nm²; hydrogen-bonded; its class is unchecked against measurements", "r²SCAN+rVV10": -0.31, "rev-vdW-DF2": -0.28, "RPBE-D3": -0.35, "HSE06-D3": -0.3, "ωB97M-V": -0.28}, {"member": "OH", "note": "1.1 per nm²; hydrogen-bonded; on a denser k-mesh than usual; this state may have a partly filled band, so its energy may depend more than usual on the coverage; its class is unchecked against measurements; its own record has a doubt", "r²SCAN+rVV10": -0.65, "rev-vdW-DF2": -1.14, "RPBE-D3": -0.96}, {"member": "F", "note": "1.1 per nm²; hydrogen-bonded; on a denser k-mesh than usual; this state may have a partly filled band, so its energy may depend more than usual on the coverage; the search also met a lower product of a reaction, at -2.39 eV in r²SCAN+rVV10; its class is unchecked against measurements; its own record has a doubt", "r²SCAN+rVV10": -2.0, "rev-vdW-DF2": -2.59, "RPBE-D3": -2.3}], "agreement": {"margin": 0.05, "all methods": {"on_each_member's_sign": {"agree": 3, "disagree": 0}, "on_each_pair's_order": {"agree": 3, "disagree": 0}}, "rev-vdW-DF2 against r²SCAN+rVV10": {"on_each_member's_sign": {"agree": 3, "disagree": 0}, "on_each_pair's_order": {"agree": 3, "disagree": 0}, "mean_difference": -0.35, "mean_absolute_difference_as_percent_of_the_mean_size": 37.5, "mean_absolute_difference_in_changes_between_members_as_percent_of_their_mean_size": 36.7}, "RPBE-D3 against r²SCAN+rVV10": {"on_each_member's_sign": {"agree": 3, "disagree": 0}, "on_each_pair's_order": {"agree": 3, "disagree": 0}, "mean_difference": -0.217, "mean_absolute_difference_as_percent_of_the_mean_size": 22.0, "mean_absolute_difference_in_changes_between_members_as_percent_of_their_mean_size": 16.0}}}]}